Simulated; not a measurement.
{"formula": "Ba8As5At", "space_group": "I-4", "property": "Bader charges", "method": {"name": "r²SCAN+rVV10, with Bader's analysis of the density", "program": "our DFT code", "known_error": "In our tests on over 100 crystals, our DFT code's and VASP's mean charges of an element differed by 0.01 e in the median, and by about 0.3 e at most, in perchlorates, where our DFT code's match a calculation with all the electrons."}, "notes": ["A Bader charge is not an oxidation state: in a salt it's usually smaller, and in an alloy it also counts how the atoms share the space.", "Our own script averages the atoms' charges, and gives any maximum of the density on a bond between two like atoms of a non-metal or metalloid to those atoms.", "The values leave out spin–orbit coupling.", "The remaining notes are on the crystal's structure and ground state.", "Nearly all the compounds of At from which the hull is built are copies of like elements' compounds, so a missing competing phase is likelier than usual.", "Spin–orbit coupling, left out unless a result names it, is strong in At. In our r²SCAN tests it raised four astatides' formation energies by 0.2 eV per At atom, lowered KAtF₄'s by as much, and narrowed the astatides' gaps by up to 0.9 eV.", "The gap in r²SCAN+rVV10 is typically 20 to 30% too narrow, by our tests."], "structure": {"cell": {"a": 10.084, "c": 9.992}, "sites": [["Ba", "8g", 0.0661, 0.3081, 0.9324], ["Ba", "8g", 0.0817, 0.161, 0.3106], ["As", "2a", 0, 0, 0], ["As", "8g", 0.1337, 0.245, 0.6227], ["At", "2c", 0, 0.5, 0.25]], "relaxed_in": "r²SCAN+rVV10", "starting_structure": "a guess, made by putting other elements into another crystal's structure, with its cell estimated from like compounds, by learned potentials and a fit to DFT's volumes"}, "values": {"mean_charges_e": {"Ba": 1.27, "As": -1.86, "At": -0.81}, "mean_basin_volumes_Å3": {"Ba": 29.5, "As": 44.6, "At": 49.5}}, "ground_state": {"method": "r²SCAN+rVV10", "program": "our DFT code", "energy_above_hull_meV_per_atom": 0, "magnetic_order": "none"}, "run_times": {"this_property": ["Our DFT code, r²SCAN+rVV10 single point with Bader charges (14 atoms, 72 k-points): 72 s on 4 vCPUs (Intel Xeon)."]}}